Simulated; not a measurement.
{"formula": "ScZn3P3", "space_group": "P6_3/mmc", "property": "effective masses", "method": {"name": "r²SCAN without spin–orbit coupling or phonons, as the bare bands' conductivity masses, averaged over each edge's carriers at 300 K", "program": "The DFT code and BoltzTraP2 26.3.1"}, "notes": ["A carrier's mass is the harmonic mean over directions.", "The distance to the next band is the least at one k-point, among the states within 0.1 eV of the edge.", "Spin–orbit coupling splits a degenerate valence top, and can make the holes' density-of-states mass lighter."], "caution": "Some of these results are doubtful; see the notes after them.", "structure": {"cell": {"a": 3.906, "c": 19.37}, "sites": [["Sc", "2a", 0, 0, 0], ["Zn", "2c", "1/3", "2/3", 0.25], ["Zn", "4f", "1/3", "2/3", 0.6263], ["P", "2d", "1/3", "2/3", 0.75], ["P", "4f", "1/3", "2/3", 0.079]], "relaxed_in": "r²SCAN", "starting_structure": "a guess, made by putting other elements into another crystal's structure, and relaxing or resizing it with learned potentials"}, "values": {"electron_mass_mₑ": 0.73, "electron_masses_by_direction_mₑ": {"in the ab plane": 0.52, "along c": 3.9}, "electron_density_of_states_mass_mₑ": 3.3, "effective_density_of_conduction_states_at_300_K_per_cm3": 1.5e+20, "conduction_bottom_at": "M", "distance_to_the_next_conduction_band_eV": 0.0, "hole_mass_mₑ": 0.39, "hole_masses_by_direction_mₑ": {"in the ab plane": 0.31, "along c": 0.73}, "hole_density_of_states_mass_mₑ": 0.65, "effective_density_of_valence_states_at_300_K_per_cm3": 1.3e+19, "valence_top_at": "Γ", "distance_to_the_next_valence_band_eV": 0.0}, "ground_state": {"method": "r²SCAN", "program": "dft", "energy_above_hull_meV_per_atom": 16, "magnetic_order": "none"}, "notes_on_the_results": {"notes": ["Two bands meet at the valence top.", "The gap of these bands, 0.32 eV, is well under HSE06's with spin–orbit coupling, 0.74, so their edges may be other states than the real ones, or have other shapes.", "The remaining notes are on the crystal's structure and ground state.", "In r²SCAN, a gap as narrow as this crystal's is often half the real one, or less."], "on_the_method": {"known_error": "These bands' gap is far from HSE06's, which our tests don't cover, and a light band's mass can then be off by a factor of two or more."}}, "run_times": {"this_property": ["r²SCAN single point with band energies, 2 runs (14 atoms, 128 k-points): 15 s (bands at 32 k-points) and 17 s (bands at 22 k-points) on 4 vCPUs (AMD EPYC).", "r²SCAN single point with band energies, 4 runs (14 atoms, 128 k-points): from 10 s (bands at 111 k-points) to 22 s (bands at 320 k-points) on 16 vCPUs (AMD EPYC), summing to 59 s.", "BoltzTraP2, band interpolation and Boltzmann transport (14 atoms, 7 bands, 283 irreducible k-points): 56 s on 4 vCPUs (AMD EPYC).", "Together these used 22 vCPU-minutes."]}}